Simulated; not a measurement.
{"material": "P2/c ScTaO₄(010) on Fm-3m PbTe(111)", "family": "junctions of semiconductors and insulators", "design": {"substrate": "PbTe", "film": "ScTaO4", "fit": 1}, "method": "One abrupt interface between two stoichiometric slabs in vacuum, at 0 K, with the film strained to the substrate. Indices are on the axes of each space group's standard setting. Each crystal was relaxed beforehand in r²SCAN+rVV10 in VASP. The learned potential PET-MAD ranked its faces and endings, and with D3 chose the arrangement, and but for magnetic metals and some other magnets set the film's thinning and inner displacements and each slab's far face, which DFT holds as they are. r²SCAN+rVV10 in our DFT code (PAW, 480 eV, dipole correction) relaxed up to 6 Å on each side of the interface, and the same atoms of each slab alone, for up to three pairs of endings. The values are those of the pair with the highest work of separation less the cost of its two cuts, which is the potential's less what the bare slabs gain in DFT. Band edges are those of the unstrained bulk crystals in HSE06, plus any spin–orbit shift, lined up by the atoms' potentials in each slab's middle, and followed to the interface along any field there. The spin–orbit shifts of PbTe are HSE06's own, on that build. They're how far the whole zone's edges move, against the mean potential, when the coupling is turned on. The spin–orbit shifts of ScTaO₄ are from r²SCAN in VASP.", "check_against_measurements": {"summary": "The valence offsets were compared with published measurements on 103 pairs, whatever face was measured, and the conduction offsets on 40, many of them derived from measured gaps. They were 0.91 and 0.93 eV off (root mean square). Half of the valence offsets were within 0.38 eV, but 19 missed by over 1 eV, and the worst by 3.9 eV. Sorted afterwards, those with a face that is said to be made neutral by a partly filled plane, or with a warning of a field, did no better than predicting no change, and those with a gap of over 6 eV were about 1.2 eV off. The work and the dipole are unchecked. About a fifth of the library was added after this comparison: most of its magnets, ordered alloys and semimetals, every crystal of over 24 atoms, and those with Pr, Nd or a noble gas.", "properties": {"valence offset": {"bar": "missed, with a mean error in a change of 0.92 eV, against a bar of 0.35 and 1.76 for predicting no change", "least_change_taken_as_resolved": "0.95 eV"}, "conduction offset": {"bar": "missed, with a mean error in a change of 0.70 eV, against a bar of 0.35 and 1.42 for predicting no change", "least_change_taken_as_resolved": "0.95 eV"}}}, "known_limit": "Our DFT code often warns that a k-mesh, which is shifted off Γ, lacks the crystal's symmetry. For 107 bulk crystals with that warning, the HSE06 gaps were within 0.1 eV of VASP's. Its effect on the slabs is untested.", "warnings": ["Nothing tests how far the two crystals would react in time, or whether this interface could be grown. Other faces, endings or oxygen contents can give very different values."], "caution": "Some of these results are doubtful; see the notes after them.", "substrate": {"formula": "PbTe", "space_group": "Fm-3m", "lattice_lengths_A": [6.508, 6.508, 6.508], "face": "(111)", "cells_in_the_ending": 2, "outer_planes_before_relaxing": "Pb, Te₂ at 1.9 Å", "on_the_relaxed_bare_face": "each element's outermost atom lies at a depth of 0.0 Å for Pb and 1.4 Å for Te", "hse06_gap_eV": 0.2, "r2scan_rvv10_gap_without_spin_orbit_coupling_eV": 1.03, "spin_orbit_coupling_included": true, "bare_ionisation_energy_eV": 4.29, "bare_electron_affinity_eV": 4.08}, "film": {"formula": "ScTaO4", "space_group": "P2/c", "lattice_lengths_A": [4.803, 5.675, 5.108], "face": "(010)", "cells_in_the_ending": 1, "outer_planes_before_relaxing": "O₂, Sc at 0.4 Å, Ta at 1.2 Å, O₂ at 1.6 Å", "on_the_relaxed_bare_face": "each element's outermost atom lies at a depth of 0.0 Å for O, 0.5 Å for Sc and 1.1 Å for Ta", "note": "The lattice lengths are the unstrained crystal's, and the bare levels the strained film's.", "hse06_gap_eV": 5.79, "r2scan_rvv10_gap_without_spin_orbit_coupling_eV": 4.66, "spin_orbit_coupling_included": true, "bare_ionisation_energy_eV": 7.66, "bare_electron_affinity_eV": 1.87}, "fit": "3 cells of ScTaO₄(010) on 4 of PbTe(111), with [100] along [10-1], in 73.4 Å² and 192 atoms; the film is strained by +4.2% and −4.4% in the plane and +0.6% along its normal", "values": {"valence_offset_eV": -3.37, "conduction_offset_eV": 2.22, "work_of_separation_J_per_m2": 0.36, "shortest_distance_across_A": 2.46, "interface_dipole_eV": 0.0, "alignment": "straddling (type I), with the lower conduction edge in PbTe and the higher valence edge in PbTe"}, "standard_errors": {}, "definitions": {"valence_offset_eV": "The film's valence edge less the substrate's.", "conduction_offset_eV": "The film's conduction edge less the substrate's.", "work_of_separation_J_per_m2": "The energy to part the interface into two relaxed slabs, with the film still strained.", "shortest_distance_across_A": "The shortest distance between an atom of the substrate and one of the film.", "interface_dipole_eV": "How far joining raises the film's levels against the substrate's, from where a common vacuum level puts them."}, "search": ["the learned potential PET-MAD, with D3's dispersion, relaxed 32 placings, and has a work of separation of 0.41 J/m² for this one", "PbTe(111) is made neutral by a partly filled outer plane, and ends, before relaxing and in 2 cells of its face, in Pb, Te₂ at 1.9 Å", "ScTaO₄ ends, before relaxing and in one cell of its face, in O₂, Sc at 0.4 Å, Ta at 1.2 Å, O₂ at 1.6 Å"], "other_endings": [], "bonding": "shortest distance across 2.46 Å (O–Pb, the film's atom first); contacts within 1.17 times their covalent radii and 0.7 Å of both atoms' shortest: O–Pb 1.4 per nm² at 2.46 Å, Sc–Te 1.4 per nm² at 3.08 Å, Sc–Pb 1.4 per nm² at 3.15 Å", "structure": {"cell_A": [[4.602, 0.0, 0.0], [0.0, 15.941, 0.0], [0.0, 0.0, 60.48]], "symbols": "Pb Te Te Pb Pb Te Te Pb Pb Te Te Pb Pb Te Te Pb Pb Te Te Pb Pb Te Te Pb Pb Te Te Pb Pb Te Te Pb Pb Te Te Pb Pb Te Te Pb Pb Te Te Pb Pb Te Te Pb O O Sc Ta O O O O Ta Sc O O O O Sc Ta O O O O Ta Sc O O O O Sc Ta O O O O Ta Sc O O O O Sc Ta O O O O Ta Sc O O O O Sc Ta O O O O Ta Sc O O O O Sc Ta O O O O Ta Sc O O O O Sc Ta O O O O Ta Sc O O O O Sc Ta O O O O Ta Sc O O O O Sc Ta O O O O Ta Sc O O O O Sc Ta O O O O Ta Sc O O O O Sc Ta O O O O Ta Sc O O O O Sc Ta O O O O Ta Sc O O", "substrate_atoms": 48, "positions_from_the_learned_potential_A": [[0.01, 0.08, 7.51], [2.31, 6.65, 8.98], [4.6, 2.64, 9.0], [2.3, 1.4, 10.75], [0.01, 5.35, 11.08], [0.0, 0.0, 12.81], [2.3, 3.99, 12.81], [0.0, 2.66, 14.69], [2.3, 6.64, 14.69], [2.3, 1.33, 16.57], [4.6, 5.31, 16.57], [2.3, 3.99, 18.44], [0.0, 7.97, 18.44], [0.0, 2.66, 20.32], [2.3, 6.64, 20.32], [0.0, 5.31, 22.2], [2.3, 1.33, 22.2], [2.3, 4.0, 24.15], [0.06, 7.93, 24.11], [2.32, 6.51, 25.88], [0.04, 2.51, 26.2], [0.22, 5.13, 27.96], [2.28, 1.08, 27.93], [2.52, 3.57, 29.37], [0.01, 8.05, 7.51], [2.31, 14.62, 8.98], [4.6, 10.61, 9.0], [2.3, 9.37, 10.75], [0.01, 13.32, 11.08], [0.0, 7.97, 12.81], [2.3, 11.96, 12.81], [0.0, 10.63, 14.69], [2.3, 14.61, 14.69], [2.3, 9.3, 16.57], [4.6, 13.28, 16.57], [2.3, 11.96, 18.44], [0.0, 0.0, 18.44], [0.0, 10.63, 20.32], [2.3, 14.61, 20.32], [0.0, 13.28, 22.2], [2.3, 9.3, 22.2], [2.27, 11.91, 24.06], [4.59, 0.09, 23.9], [2.29, 14.59, 25.56], [4.5, 10.67, 26.56], [4.57, 13.59, 27.4], [2.16, 10.17, 28.7], [2.28, 13.12, 29.42], [2.96, 4.11, 52.97], [0.58, 6.13, 52.97], [1.77, 2.46, 52.5], [4.07, 5.12, 51.86], [3.02, 1.45, 51.4], [0.52, 3.47, 51.4], [0.49, 6.13, 50.18], [3.06, 4.12, 50.18], [4.08, 2.46, 49.79], [1.77, 5.12, 48.9], [0.69, 3.3, 48.61], [2.86, 1.63, 48.61], [2.87, 4.29, 47.24], [0.68, 5.95, 47.24], [1.77, 2.46, 46.98], [4.07, 5.12, 46.04], [3.06, 1.48, 45.69], [0.49, 3.45, 45.69], [0.49, 6.1, 44.45], [3.06, 4.14, 44.45], [4.08, 2.47, 44.11], [1.77, 5.12, 43.17], [0.69, 3.29, 42.91], [2.87, 1.63, 42.91], [2.87, 4.29, 41.53], [0.68, 5.95, 41.53], [1.77, 2.46, 41.27], [4.07, 5.12, 40.33], [3.06, 1.48, 39.98], [0.49, 3.45, 39.98], [0.49, 6.1, 38.74], [3.06, 4.14, 38.74], [4.08, 2.47, 38.39], [1.77, 5.12, 37.45], [0.69, 3.29, 37.2], [2.87, 1.63, 37.2], [2.85, 4.28, 35.82], [0.67, 5.96, 35.83], [1.77, 2.47, 35.56], [4.06, 5.14, 34.66], [3.06, 1.47, 34.26], [0.48, 3.46, 34.26], [0.48, 6.13, 33.06], [3.01, 4.12, 33.04], [4.09, 2.5, 32.62], [1.77, 5.18, 31.95], [0.57, 3.48, 31.46], [2.95, 1.54, 31.47], [2.96, 14.74, 52.97], [0.58, 0.82, 52.97], [1.77, 13.09, 52.5], [4.07, 15.75, 51.86], [3.02, 12.08, 51.4], [0.52, 14.1, 51.4], [0.49, 0.81, 50.18], [3.06, 14.75, 50.18], [4.08, 13.09, 49.79], [1.77, 15.75, 48.9], [0.69, 13.93, 48.61], [2.86, 12.26, 48.61], [2.87, 14.92, 47.24], [0.68, 0.64, 47.24], [1.77, 13.09, 46.98], [4.07, 15.75, 46.04], [3.06, 12.11, 45.69], [0.49, 14.07, 45.69], [0.49, 0.79, 44.45], [3.06, 14.77, 44.45], [4.08, 13.09, 44.11], [1.77, 15.75, 43.17], [0.69, 13.92, 42.91], [2.87, 12.26, 42.91], [2.87, 14.92, 41.53], [0.68, 0.64, 41.53], [1.77, 13.09, 41.27], [4.07, 15.75, 40.33], [3.06, 12.11, 39.98], [0.49, 14.07, 39.98], [0.49, 0.79, 38.74], [3.06, 14.77, 38.74], [4.08, 13.09, 38.39], [1.77, 15.75, 37.45], [0.69, 13.92, 37.2], [2.87, 12.26, 37.2], [2.87, 14.91, 35.81], [0.69, 0.64, 35.8], [1.79, 13.08, 35.57], [4.07, 15.76, 34.64], [3.12, 12.14, 34.26], [0.52, 14.1, 34.25], [0.53, 0.83, 33.01], [3.07, 14.78, 32.99], [4.16, 13.1, 32.64], [1.82, 15.81, 31.91], [0.64, 14.1, 31.44], [2.97, 12.17, 31.52], [2.96, 9.42, 52.97], [0.58, 11.44, 52.97], [1.77, 7.77, 52.5], [4.07, 10.43, 51.86], [3.02, 6.77, 51.4], [0.52, 8.79, 51.4], [0.49, 11.44, 50.18], [3.06, 9.44, 50.18], [4.08, 7.78, 49.79], [1.77, 10.44, 48.9], [0.69, 8.61, 48.61], [2.86, 6.94, 48.61], [2.87, 9.6, 47.24], [0.68, 11.27, 47.24], [1.77, 7.78, 46.98], [4.07, 10.44, 46.04], [3.06, 6.8, 45.69], [0.49, 8.76, 45.69], [0.49, 11.42, 44.45], [3.06, 9.46, 44.45], [4.08, 7.78, 44.11], [1.77, 10.43, 43.17], [0.69, 8.61, 42.91], [2.87, 6.95, 42.91], [2.87, 9.6, 41.53], [0.68, 11.27, 41.53], [1.77, 7.78, 41.27], [4.07, 10.44, 40.33], [3.06, 6.8, 39.98], [0.49, 8.76, 39.98], [0.49, 11.42, 38.74], [3.06, 9.46, 38.74], [4.08, 7.78, 38.39], [1.77, 10.43, 37.45], [0.69, 8.61, 37.2], [2.87, 6.95, 37.2], [2.86, 9.61, 35.8], [0.7, 11.27, 35.79], [1.76, 7.79, 35.56], [4.08, 10.43, 34.62], [3.02, 6.77, 34.27], [0.46, 8.77, 34.26], [0.56, 11.41, 32.96], [3.01, 9.45, 33.0], [4.03, 7.78, 32.59], [1.76, 10.34, 31.78], [0.57, 8.72, 31.48], [2.92, 6.78, 31.47]], "relaxed_positions_A": [[0.01, 0.08, 7.51], [2.31, 6.65, 8.98], [4.6, 2.64, 9.0], [2.3, 1.4, 10.75], [0.01, 5.35, 11.08], [0.0, 0.0, 12.81], [2.3, 3.99, 12.81], [0.0, 2.66, 14.69], [2.3, 6.64, 14.69], [2.3, 1.33, 16.57], [4.6, 5.31, 16.57], [2.3, 3.99, 18.44], [0.0, 7.97, 18.44], [0.0, 2.66, 20.32], [2.3, 6.64, 20.32], [0.0, 5.31, 22.2], [2.3, 1.33, 22.2], [2.32, 3.99, 24.15], [0.06, 7.96, 24.15], [2.32, 6.51, 25.84], [0.06, 2.54, 26.15], [0.22, 5.2, 27.98], [2.31, 1.09, 27.88], [2.53, 3.59, 29.29], [0.01, 8.05, 7.51], [2.31, 14.62, 8.98], [4.6, 10.61, 9.0], [2.3, 9.37, 10.75], [0.01, 13.32, 11.08], [0.0, 7.97, 12.81], [2.3, 11.96, 12.81], [0.0, 10.63, 14.69], [2.3, 14.61, 14.69], [2.3, 9.3, 16.57], [4.6, 13.28, 16.57], [2.3, 11.96, 18.44], [0.0, 0.0, 18.44], [0.0, 10.63, 20.32], [2.3, 14.61, 20.32], [0.0, 13.28, 22.2], [2.3, 9.3, 22.2], [2.27, 11.87, 24.12], [4.6, 0.12, 23.92], [2.31, 14.61, 25.52], [4.53, 10.71, 26.51], [4.6, 13.62, 27.39], [2.19, 10.19, 28.7], [2.31, 13.13, 29.36], [2.94, 4.1, 52.97], [0.56, 6.12, 52.97], [1.75, 2.45, 52.5], [4.05, 5.11, 51.86], [3.0, 1.44, 51.4], [0.5, 3.46, 51.4], [0.47, 6.11, 50.18], [3.04, 4.11, 50.18], [4.06, 2.45, 49.79], [1.76, 5.11, 48.9], [0.67, 3.29, 48.62], [2.85, 1.62, 48.61], [2.85, 4.28, 47.24], [0.67, 5.94, 47.24], [1.76, 2.45, 46.98], [4.06, 5.11, 46.04], [3.04, 1.47, 45.7], [0.48, 3.44, 45.7], [0.48, 6.09, 44.46], [3.04, 4.13, 44.46], [4.06, 2.45, 44.11], [1.76, 5.11, 43.17], [0.67, 3.28, 42.91], [2.85, 1.62, 42.91], [2.85, 4.28, 41.53], [0.67, 5.94, 41.53], [1.76, 2.45, 41.27], [4.06, 5.11, 40.33], [3.04, 1.47, 39.98], [0.48, 3.44, 39.99], [0.48, 6.09, 38.75], [3.04, 4.13, 38.74], [4.06, 2.45, 38.4], [1.76, 5.11, 37.46], [0.67, 3.28, 37.2], [2.85, 1.62, 37.2], [2.84, 4.27, 35.83], [0.65, 5.94, 35.83], [1.75, 2.46, 35.55], [4.04, 5.12, 34.65], [3.04, 1.46, 34.27], [0.46, 3.44, 34.27], [0.47, 6.1, 33.05], [2.99, 4.11, 33.04], [4.06, 2.47, 32.62], [1.74, 5.15, 31.92], [0.56, 3.45, 31.47], [2.93, 1.5, 31.48], [2.94, 14.73, 52.97], [0.56, 0.8, 52.97], [1.75, 13.07, 52.5], [4.05, 15.73, 51.86], [3.0, 12.07, 51.4], [0.5, 14.09, 51.4], [0.47, 0.8, 50.18], [3.04, 14.74, 50.18], [4.06, 13.08, 49.79], [1.76, 15.74, 48.9], [0.67, 13.92, 48.62], [2.85, 12.25, 48.61], [2.85, 14.91, 47.24], [0.67, 0.63, 47.24], [1.76, 13.08, 46.98], [4.06, 15.74, 46.04], [3.04, 12.1, 45.7], [0.48, 14.06, 45.7], [0.48, 0.78, 44.46], [3.04, 14.76, 44.46], [4.06, 13.08, 44.11], [1.76, 15.74, 43.17], [0.67, 13.91, 42.91], [2.85, 12.25, 42.91], [2.85, 14.91, 41.53], [0.67, 0.63, 41.53], [1.76, 13.08, 41.27], [4.06, 15.74, 40.33], [3.04, 12.1, 39.98], [0.48, 14.06, 39.99], [0.48, 0.78, 38.75], [3.04, 14.76, 38.74], [4.06, 13.08, 38.4], [1.76, 15.74, 37.46], [0.67, 13.91, 37.2], [2.85, 12.25, 37.2], [2.85, 14.9, 35.82], [0.67, 0.63, 35.81], [1.77, 13.07, 35.55], [4.05, 15.74, 34.63], [3.09, 12.12, 34.28], [0.49, 14.07, 34.26], [0.52, 0.8, 33.02], [3.03, 14.77, 33.01], [4.12, 13.08, 32.64], [1.78, 15.78, 31.88], [0.6, 14.07, 31.46], [2.93, 12.15, 31.53], [2.94, 9.41, 52.97], [0.56, 11.43, 52.97], [1.75, 7.76, 52.5], [4.05, 10.42, 51.86], [3.0, 6.76, 51.4], [0.5, 8.78, 51.4], [0.47, 11.43, 50.18], [3.04, 9.43, 50.18], [4.06, 7.77, 49.79], [1.76, 10.42, 48.9], [0.67, 8.6, 48.62], [2.85, 6.93, 48.61], [2.85, 9.59, 47.24], [0.67, 11.26, 47.24], [1.76, 7.77, 46.98], [4.06, 10.42, 46.04], [3.04, 6.79, 45.7], [0.48, 8.75, 45.7], [0.48, 11.41, 44.46], [3.04, 9.45, 44.46], [4.06, 7.77, 44.11], [1.76, 10.42, 43.17], [0.67, 8.6, 42.91], [2.85, 6.94, 42.91], [2.85, 9.59, 41.53], [0.67, 11.26, 41.53], [1.76, 7.77, 41.27], [4.06, 10.42, 40.33], [3.04, 6.79, 39.98], [0.48, 8.75, 39.99], [0.48, 11.41, 38.75], [3.04, 9.45, 38.74], [4.06, 7.77, 38.4], [1.76, 10.42, 37.46], [0.67, 8.6, 37.2], [2.85, 6.94, 37.2], [2.85, 9.6, 35.81], [0.68, 11.25, 35.8], [1.74, 7.77, 35.55], [4.06, 10.41, 34.61], [3.01, 6.76, 34.28], [0.44, 8.74, 34.28], [0.53, 11.39, 32.97], [2.99, 9.44, 33.0], [4.01, 7.75, 32.59], [1.75, 10.33, 31.75], [0.57, 8.68, 31.5], [2.9, 6.76, 31.48]], "largest_force_eV_per_A": 0.052}, "notes_on_the_results": {"warnings": ["PbTe's bare levels, and so the dipole, are those of its partly filled plane, and may be far from a real surface's. So may the line-up, where the crystals hardly bond.", "Spin–orbit coupling may close or invert PbTe's gap, so its edges may be out by a few tenths of an eV.", "The joined cell has rearranged, moving an atom of Te in PbTe by 1.3 Å, and another search could end elsewhere.", "The comparison with measurements had no search of the whole zone, and took every spin–orbit shift from r²SCAN, so it doesn't test how the edges of PbTe are found here."]}, "run_times": ["structure search with the learned potential PET-MAD and D3 (192 atoms): 410 s on 16 vCPUs (AMD EPYC).", "r²SCAN+rVV10 potentials and edges of a bulk crystal in our DFT code, 2 runs (2 to 12 atoms): 5 to 8 s each on 16 vCPUs (AMD EPYC, Intel Xeon).", "HSE06 band edges of a bulk crystal in our DFT code, 2 runs (2 to 12 atoms): 7 to 11 s each on 16 vCPUs (AMD EPYC).", "r²SCAN+rVV10 relaxation of a slab in our DFT code, 3 runs (48 to 192 atoms): 170 to 1,004 s each on 16 vCPUs (AMD EPYC, Intel Xeon).", "r²SCAN+rVV10 single point of a slab in our DFT code (192 atoms): 255 s on 60 vCPUs (Intel Xeon).", "r²SCAN+rVV10 single point of a slab in our DFT code, 2 runs (48 to 144 atoms): 40 to 106 s each on 16 vCPUs (AMD EPYC).", "HSE06 band edges of PbTe, at listed points and over the zone, in our DFT code (2 atoms): 8 s on 16 vCPUs (AMD EPYC).", "HSE06 band edges of PbTe over the zone, without and with spin–orbit coupling, each started from r²SCAN, in our DFT code (2 atoms): 23 s on 16 vCPUs (Intel Xeon).", "HSE06 band edges of ScTaO₄, at listed points and over the zone, in our DFT code (12 atoms): 17 s on 16 vCPUs (AMD EPYC)."]}